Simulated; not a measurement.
{"reaction": "SiF4 + SiH2I2 → SiF3I + SiH2FI", "what": "Exchange of ligands in the gas: F on Si changes places with I on the Si of SiH2I2.", "about": "One reaction of two uncharged molecules in the gas. The first is a precursor for atomic layer or chemical vapour deposition, a fragment of one or the product of its earlier exchanges, and the other a co-reactant, etchant, by-product or radical that it may meet. Such reactions run where doses overlap, and are only analogues of those on a surface. The reaction was listed by rule, so the same pair may react faster in another way, and its molecules may never have been made. Each is taken as a monomer, though some, such as BH3 and many of Al's, dimerise. Formulas show which atoms are joined, and no multiple bonds.", "method": {"program": "PySCF 2.15.1, in Gaussian basis sets with density fitting. Elements beyond Kr have scalar-relativistic core potentials, and lighter ones no relativity.", "search": "The learned potential OrbMol-v2 searched each molecule's shapes, conformers and spins. It sought the path from random guesses with the bonds half made, and by drawing the free molecules together, and followed each saddle down on both sides. Isomers of one complex are taken to interconvert freely.", "structures": "The lowest few forms of each molecule and the lowest path's saddles were relaxed in ωB97X-D3(BJ), in def2-TZVP with def2-SVP on C and H. So were that path's intermediates, and the reactants' complex and the deepest one where the potential binds them by over 34 kJ/mol, in one whole spin. That functional also gave the harmonic vibrations (by finite differences), the dipoles, the Mayer bond orders and the Hirshfeld charges, whose free atoms are spherical, spin-restricted Hartree–Fock ones.", "energies": "Single points on those structures in def2-TZVPD, with no counterpoise correction. ωB97M-V is the main method, and each molecule has the spin that is lowest in it. Open shells are unrestricted, and so is a singlet saddle, pair's complex or molecule with a partly filled d shell, where ωB97X-D3(BJ) finds that lower. Those states were tested for stability only in that functional, from which the others start. The d⁰ molecules of Cr, Ru and Os were tested too, unless a doubt says otherwise, but are taken as open shells only where all four functionals prefer that by 8 kJ/mol or more, since exact exchange favours it. Other singlet molecules are restricted and untested. r²SCAN has no exact exchange, and usually puts barriers too low. Spin–orbit coupling is left out, but for the levels of free O, OH and halogen atoms, which are from separate first-order PBE0 runs in our DFT code.", "CCSD(T)": "On restricted Hartree–Fock orbitals with a frozen core, in def2-TZVPP, plus MP2's change on going to def2-QZVPP. It isn't extrapolated to a complete basis. Transition metals' outer s and p shells, and the d shells of Ga to Br and In to I, are correlated in these valence bases with no counterpoise correction, which overbinds their saddles and complexes (by up to 26 kJ/mol, or 39%, in a few tests in MP2).", "thermal_terms": "Ideal gases at 1 bar, of rigid rotors with unscaled harmonic vibrations, each in one conformer. The entropy of modes under about 100 cm⁻¹ is damped by Grimme's formula. All the methods share these terms.", "rates": "Transition-state theory from the free reactants over each saddle, with Eckart's tunnelling. That is in series with their meeting, as hard spheres 5 Å across, and with the products' parting, by detailed balance with such a meeting (or for a single product, with its falling apart at kT/h). They're forward rates, in the limit of high pressure, with any complex in a steady state. An error of 10 kJ/mol changes one eightfold at 300 °C. The shared entropies' error can be tenfold too, and isn't in the spread."}, "known_errors": ["Against measurements on small molecules, ωB97M-V missed three of our five marks. Its reaction enthalpies are off by 7 kJ/mol on average (8%) in 27 cases with no transition metal, which passed, and by 20 (24%) in 14 with one, which missed. Its 16 rates of abstraction are off threefold on average, which passed. Its 12 other rates are off twentyfold, and their changes between like cases by 106%, which missed. The worst are its only two of transition metals: Ti(NMe2)4 with NH3 is ten million times too slow, for no known reason, and Fe(CO)4 with H2, which changes spin, 20,000 times too fast. Its 20 activation energies are off by 7 kJ/mol (42%), which missed. In that order CCSD(T), which lacks that Ti case, is off by 6%, 16%, elevenfold, eightfold and 21%. Four more cases have no calculated rate. Nearly all the rates are of silanes and germanes, and none is of Mo, W, Ru, Rh or Ir, nor of an exchange between centres, a silylation, an addition to an oxo or a transfer of O.", "In 47 random cases with a rate, most of them small, a separate search from other random starts gave one over ten times higher in 1 (2%), by 300,000 times, and over ten times lower in 2.", "DFT refines only the potential's lowest saddle for a stage, unless that fails. "], "molecules": {"SiF4": {"spin": "singlet", "reacting_bonds": ["Si–F 1.57 Å, order 1.20"], "charges_e": ["Si +0.69"], "dipole_D": 0.0, "symmetry_number": 12}, "SiH2I2": {"spin": "singlet", "reacting_bonds": ["Si–I 2.41 Å, order 1.18"], "charges_e": ["Si +0.24"], "dipole_D": 0.84, "symmetry_number": 2}, "SiF3I": {"spin": "singlet", "reacting_bonds": ["Si–I 2.37 Å, order 1.26"], "charges_e": ["Si +0.53"], "dipole_D": 1.22, "symmetry_number": 3}, "SiH2FI": {"spin": "singlet", "reacting_bonds": ["Si–F 1.60 Å, order 1.11"], "charges_e": ["Si +0.39"], "dipole_D": 1.24, "symmetry_number": 1}}, "reaction_enthalpy_at_298_K_kJ_mol": {"ωB97M-V": 23.4, "PW6B95-D3(BJ)": 27.2, "PBE0-D3(BJ)": 28.7, "r²SCAN-D4": 25.8, "CCSD(T)": 31.8, "range": "8.4 kJ/mol, 31% of their mean size", "signs": "agree"}, "of_which_zero_point_kJ_mol": -0.5, "reaction_entropy_at_298_K_J_mol_K": 20.3, "ωB97M-V_reaction_free_energy_at_1_bar_kJ_mol": {"100 °C": 15.7, "200 °C": 13.4, "300 °C": 11.0, "400 °C": 8.7}, "paths": [{"whole_spin": "singlet", "tries": 192, "path": "The lowest found. A lower one may exist.", "stages": [{"saddle_between": "the reactants' complex and the products' complex, by descents in DFT", "imaginary_mode_cm-1": "182i", "enthalpy_over_the_free_reactants_at_298_K_kJ_mol": {"ωB97M-V": 161.2, "PW6B95-D3(BJ)": 154.1, "PBE0-D3(BJ)": 158.8, "r²SCAN-D4": 158.7, "CCSD(T)": 179.8, "range": "25.7 kJ/mol, 16% of their mean size", "signs": "agree"}, "of_which_zero_point_kJ_mol": 1.0, "entropy_at_298_K_J_mol_K": -155.4, "parting": ["Si–F 1.98 Å, order 0.47", "Si–I 2.68 Å, order 0.66"], "forming": ["Si–I 2.48 Å, order 0.92", "Si–F 1.80 Å, order 0.63"], "charge_on_the_first_reactants_atoms_e": -0.2, "structure_Å": "F 0.00 0.00 0.00; Si 0.33 -1.55 0.23; F -0.96 -2.21 -0.39; F 1.68 -1.69 -0.56; F 0.71 -3.39 0.86; I 1.46 -3.93 4.98; Si 1.33 -3.84 2.49; H 0.62 -5.12 2.33; H 2.74 -3.71 2.12; I 0.48 -1.31 2.70"}]}], "rates": {"°C": [100, 200, 300, 400], "log10_rate_constant_cm3_per_molecule_and_s": {"ωB97M-V": [-37.2, -32.3, -29.1, -26.8], "PW6B95-D3(BJ)": [-36.2, -31.5, -28.5, -26.3], "PBE0-D3(BJ)": [-36.8, -32.0, -28.9, -26.7], "r²SCAN-D4": [-36.8, -32.0, -28.9, -26.7], "CCSD(T)": [-39.8, -34.4, -30.8, -28.3], "range": [3.6, 2.9, 2.3, 2.0]}, "ωB97M-V_log10_chance_per_collision": [-27.6, -22.8, -19.6, -17.4], "ωB97M-V_limited_at_300_°C_by": "a saddle", "ωB97M-V_tunnelling_factor_at_the_highest_saddle": [1.0, 1.0, 1.0, 1.0]}, "run_times": ["search over shapes, conformers and spins, with the learned potential OrbMol-v2, 4 runs (5 atoms): 8 to 19 s each on 4 vCPUs (AMD EPYC, Intel Xeon).", "ωB97X-D3(BJ) relaxations and vibrations, and single points in four functionals, in PySCF, 2 runs (5 atoms): 58 to 82 s each on 8 vCPUs (AMD EPYC).", "ωB97X-D3(BJ) relaxations and vibrations, and single points in four functionals, in PySCF, 2 runs (5 atoms): 83 to 118 s each on 4 vCPUs (AMD EPYC, Intel Xeon).", "search for a reaction's path, with the learned potential OrbMol-v2, 2 runs (10 atoms): 127 to 298 s each on 16 vCPUs (AMD EPYC, Intel Xeon).", "ωB97X-D3(BJ) saddle search and vibrations, and single points in four functionals, in PySCF (10 atoms): 1,371 s on 16 vCPUs (AMD EPYC).", "CCSD(T) in a triple-zeta basis, and MP2 in that and a quadruple-zeta one, in PySCF (10 atoms): 1,981 s on 32 vCPUs (Intel Xeon).", "CCSD(T) in a triple-zeta basis, and MP2 in that and a quadruple-zeta one, in PySCF, 3 runs (5 atoms): 86 to 122 s each on 8 vCPUs (AMD EPYC).", "CCSD(T) in a triple-zeta basis, and MP2 in that and a quadruple-zeta one, in PySCF (5 atoms): 98 s on 4 vCPUs (AMD EPYC)."]}